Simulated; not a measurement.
{"material": "R-3m LiPb(10-11) on Pnma GeS(001)", "family": "metals on semiconductors and insulators", "design": {"substrate": "GeS", "film": "LiPb", "fit": 1}, "method": "One abrupt interface between two stoichiometric slabs in vacuum, at 0 K, with the film strained to the substrate. Indices are on the axes of each space group's standard setting. Each crystal was relaxed beforehand in r²SCAN+rVV10 in VASP. The learned potential PET-MAD ranked its faces and endings, and with D3 chose the arrangement, and but for magnetic metals and some other magnets set the film's thinning and inner displacements and each slab's far face, which DFT holds as they are. r²SCAN+rVV10 in our DFT code (PAW, 480 eV, dipole correction) relaxed up to 6 Å on each side of the interface, and the same atoms of each slab alone, for up to three pairs of endings. The values are those of the pair with the highest work of separation less the cost of its two cuts, which is the potential's less what the bare slabs gain in DFT. Band edges are those of the unstrained bulk crystals in HSE06, plus any spin–orbit shift from r²SCAN in VASP, lined up by the atoms' potentials in each slab's middle, and followed to the interface along any field there.", "check_against_measurements": {"summary": "The barriers were compared with published measurements on 249 pairs, whatever face was measured and with a pair's two barriers related by its measured gap, and were 0.45 eV off for electrons and 0.53 for holes (root mean square), with the largest misses on wide gaps. Their differences between two substrates under one metal beat predicting none, though for electrons only narrowly without the gaps of over 5 eV, but those between two metals on one substrate didn't: they were 0.44 eV off against 0.38, though 70% of those measured at 0.2 eV or more had the right sign. The works were compared with those of 62 pairs, mostly from liquid drops on ceramics or glass and then raised by 28% (the median by which the solid metals' calculated surface energies exceed their liquids' measured surface tensions), and were 0.76 J/m² too high on average, most of all on nitrides, SiC and diamond, and their differences were worse than predicting none (1.04 against 0.54 J/m²). The dipole is unchecked. Where two metals' barriers were calculated to differ by 0.65 eV or more, the measured difference was typically a third of that, so a ranking of metals is the calculation's, and may not hold in real contacts. The 25 electron barriers that were calculated at 0.6 eV or less, with 1.5 eV or more for holes, were 0.5 eV too low on average. About a fifth of the library was added after this comparison: most of its magnets, ordered alloys and semimetals, every crystal of over 24 atoms, and those with Pr, Nd or a noble gas. Eleven electron barriers with those metals, seven of them Cr's, were then 0.77 eV off, or 0.43 without Cr on BN, which was 2.2 eV too low. Three more were stopped unfinished.", "properties": {"electron barrier": {"bar": "missed, with an error in a change of substrate of 0.63 eV, against a bar of 0.40 and 1.31 for predicting no change", "least_change_taken_as_resolved": "0.65 eV"}, "hole barrier": {"bar": "missed, with an error in a change of substrate of 0.80 eV, against a bar of 0.40 and 1.71 for predicting no change", "least_change_taken_as_resolved": "0.8 eV"}}, "failed": {"a barrier's change between two metals on one substrate": "an error of 0.44 eV, against a bar of 0.40 and 0.38 for predicting no change", "work of separation": "an error in a change of 1.04 J/m², against a bar of 0.45 and 0.54 for predicting no change"}}, "known_limit": "Against measurements of liquid metals on crystals with a gap, this method's works of separation did worse than predicting no change. They are those of ideal, clean faces, and can be many times the measured ones, above all on diamond, SiC and nitrides.", "warnings": ["Nothing tests how far the two crystals would react in time, or whether this interface could be grown. Other faces, endings or oxygen contents can give very different values."], "caution": "Some of these results are doubtful; see the notes after them.", "substrate": {"formula": "GeS", "space_group": "Pnma", "lattice_lengths_A": [10.519, 3.602, 4.409], "face": "(001)", "cells_in_the_ending": 1, "outer_planes_before_relaxing": "Ge, S₂ at 1.6 Å, Ge at 2.2 Å", "on_the_relaxed_bare_face": "each element's outermost atom lies at a depth of 0.0 Å for Ge and 1.2 Å for S", "hse06_gap_eV": 1.69, "r2scan_rvv10_gap_without_spin_orbit_coupling_eV": 1.3, "spin_orbit_coupling_included": true, "bare_ionisation_energy_eV": 5.11, "bare_electron_affinity_eV": 3.42}, "film": {"formula": "LiPb", "space_group": "R-3m", "lattice_lengths_A": [4.973, 4.973, 6.115], "face": "(10-11)", "cells_in_the_ending": 1, "outer_planes_before_relaxing": "Li, Pb at 1.8 Å", "on_the_relaxed_bare_face": "each element's outermost atom lies at a depth of 0.0 Å for Li and 1.5 Å for Pb", "note": "The lattice lengths are the unstrained crystal's, and the bare levels the strained film's.", "bare_work_function_eV": 2.86}, "fit": "3 cells of LiPb(10-11) on 1 of GeS(001), with [1-10-1] along [010], in 37.9 Å² and 64 atoms; the film is strained by +2.3% and −0.4% in the plane and −0.9% along its normal", "values": {"electron_barrier_eV": 0.93, "hole_barrier_eV": 0.76, "work_of_separation_J_per_m2": 0.94, "shortest_distance_across_A": 2.33, "interface_dipole_eV": -1.49}, "standard_errors": {}, "definitions": {"electron_barrier_eV": "The substrate's conduction edge less the Fermi level.", "hole_barrier_eV": "The Fermi level less the substrate's valence edge.", "work_of_separation_J_per_m2": "The energy to part the interface into two relaxed slabs, with the film still strained.", "shortest_distance_across_A": "The shortest distance between an atom of the substrate and one of the film.", "interface_dipole_eV": "How far joining raises the film's levels against the substrate's, from where a common vacuum level puts them."}, "search": ["the learned potential PET-MAD, with D3's dispersion, relaxed 32 placings of 2 pairs of endings, and has a work of separation of 1.07 J/m² for this one", "GeS ends, before relaxing and in one cell of its face, in Ge, S₂ at 1.6 Å, Ge at 2.2 Å", "LiPb ends, before relaxing and in one cell of its face, in Li, Pb at 1.8 Å"], "other_endings": ["in the same DFT with LiPb ending in Pb, Li at 1.8 Å, which ranks 0.52 J/m² behind: electron barrier 0.92 eV, hole barrier 0.77 eV, dipole −0.27 eV and work of separation 0.43 J/m², with a bare work function of 4.07 eV for LiPb and Pb–Ge nearest across (its joined cell's furthest atom, of Pb, moved 1.41 Å; less sure, for a rearranged joined cell)"], "bonding": "shortest distance across 2.33 Å (Li–S, the film's atom first); contacts within 1.17 times their covalent radii and 0.7 Å of both atoms' shortest: Li–S 7.9 per nm² at 2.33–2.38 Å, Pb–Ge 2.6 per nm² at 3.01 Å", "structure": {"cell_A": [[3.602, 0.0, 0.0], [0.0, 10.519, 0.0], [0.0, 0.0, 50.4]], "symbols": "Ge S S Ge Ge S S Ge Ge S S Ge Ge S S Ge Ge S S Ge Ge S S Ge Ge S S Ge Ge S S Ge Ge S S Ge Ge S S Ge Pb Li Pb Li Pb Li Pb Li Pb Li Pb Li Pb Li Pb Li Pb Li Pb Li Pb Li Pb Li", "substrate_atoms": 40, "positions_from_the_learned_potential_A": [[2.71, 0.47, 7.34], [0.91, 1.48, 8.61], [2.7, 8.92, 8.62], [0.9, 3.92, 9.1], [0.9, 9.25, 10.22], [2.7, 3.63, 10.68], [0.9, 6.89, 10.8], [2.71, 1.26, 11.4], [2.7, 6.58, 12.39], [0.91, 1.61, 12.99], [2.7, 8.92, 13.1], [0.9, 3.96, 13.65], [0.9, 9.22, 14.7], [2.7, 3.66, 15.24], [0.9, 6.85, 15.3], [2.7, 1.3, 15.85], [2.7, 6.56, 16.9], [0.9, 1.59, 17.45], [2.7, 8.92, 17.51], [0.9, 3.96, 18.06], [0.9, 9.22, 19.1], [2.7, 3.66, 19.65], [0.9, 6.85, 19.71], [2.7, 1.3, 20.26], [2.7, 6.56, 21.31], [0.9, 1.59, 21.86], [2.7, 8.92, 21.92], [0.9, 3.96, 22.47], [0.9, 9.22, 23.51], [2.7, 3.65, 24.08], [0.9, 6.88, 24.26], [2.7, 1.25, 24.57], [2.71, 6.63, 25.85], [0.9, 1.57, 26.18], [2.7, 9.07, 26.33], [2.7, 3.64, 28.18], [0.9, 10.09, 27.56], [0.9, 2.78, 29.51], [0.9, 7.04, 28.9], [2.7, 5.75, 29.69], [2.69, 2.47, 43.06], [0.89, 4.22, 41.35], [2.69, 2.47, 39.75], [0.89, 4.22, 38.01], [2.69, 2.47, 36.27], [0.89, 4.3, 34.54], [2.69, 2.39, 33.03], [0.88, 4.04, 31.44], [2.69, 9.48, 43.06], [0.89, 0.71, 41.35], [2.69, 9.48, 39.75], [0.89, 0.71, 38.01], [2.69, 9.49, 36.27], [0.89, 0.64, 34.59], [2.69, 9.59, 32.73], [0.9, 0.84, 30.87], [2.69, 5.97, 43.06], [0.89, 7.73, 41.35], [2.69, 5.97, 39.75], [0.89, 7.73, 38.01], [2.69, 5.98, 36.27], [0.89, 7.79, 34.47], [2.69, 6.05, 32.71], [0.89, 7.93, 31.06]], "relaxed_positions_A": [[2.71, 0.47, 7.34], [0.91, 1.48, 8.61], [2.7, 8.92, 8.62], [0.9, 3.92, 9.1], [0.9, 9.25, 10.22], [2.7, 3.63, 10.68], [0.9, 6.89, 10.8], [2.71, 1.26, 11.4], [2.7, 6.58, 12.39], [0.91, 1.61, 12.99], [2.7, 8.92, 13.1], [0.9, 3.96, 13.65], [0.9, 9.22, 14.7], [2.7, 3.66, 15.24], [0.9, 6.85, 15.3], [2.7, 1.3, 15.85], [2.7, 6.56, 16.9], [0.9, 1.59, 17.45], [2.7, 8.92, 17.51], [0.9, 3.96, 18.06], [0.9, 9.22, 19.1], [2.7, 3.66, 19.65], [0.9, 6.85, 19.71], [2.7, 1.3, 20.26], [2.7, 6.56, 21.31], [0.9, 1.59, 21.86], [2.7, 8.92, 21.92], [0.9, 3.96, 22.47], [0.9, 9.22, 23.51], [2.7, 3.65, 24.07], [0.9, 6.86, 24.22], [2.7, 1.26, 24.56], [2.7, 6.64, 25.83], [0.9, 1.58, 26.16], [2.7, 9.1, 26.21], [2.7, 3.64, 28.18], [0.9, 10.06, 27.49], [0.9, 2.72, 29.48], [0.9, 7.04, 28.83], [2.7, 5.77, 29.67], [2.7, 2.47, 42.96], [0.9, 4.23, 41.25], [2.7, 2.48, 39.65], [0.9, 4.23, 37.92], [2.69, 2.48, 36.17], [0.89, 4.32, 34.47], [2.69, 2.37, 33.02], [0.89, 4.02, 31.42], [2.7, 9.49, 42.96], [0.9, 0.72, 41.25], [2.7, 9.49, 39.65], [0.9, 0.72, 37.92], [2.69, 9.49, 36.17], [0.89, 0.63, 34.57], [2.69, 9.59, 32.72], [0.89, 0.82, 30.92], [2.7, 5.98, 42.96], [0.9, 7.74, 41.25], [2.7, 5.98, 39.65], [0.9, 7.74, 37.92], [2.69, 5.99, 36.17], [0.89, 7.8, 34.42], [2.69, 6.09, 32.67], [0.89, 7.96, 31.0]], "largest_force_eV_per_A": 0.019}, "notes_on_the_results": {"warnings": ["The joined cell has rearranged, moving an atom of S in GeS by 2.3 Å, and another search could end elsewhere."]}, "run_times": ["structure search with the learned potential PET-MAD and D3 (64 atoms): 175 s on 16 vCPUs (AMD EPYC).", "r²SCAN+rVV10 potentials and edges of a bulk crystal in our DFT code (8 atoms): 6 s on 16 vCPUs (Intel Xeon).", "HSE06 band edges of a bulk crystal in our DFT code (8 atoms): 6 s on 16 vCPUs (AMD EPYC).", "r²SCAN+rVV10 relaxation of a slab in our DFT code, 5 runs (24 to 64 atoms): 16 to 196 s each on 16 vCPUs (AMD EPYC, Intel Xeon).", "r²SCAN+rVV10 single point of a slab in our DFT code, 5 runs (24 to 64 atoms): 17 to 207 s each on 16 vCPUs (AMD EPYC, Intel Xeon)."]}